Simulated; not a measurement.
{"series": "Adsorption of compounds of Ga on β-Si₃N₄(0001) with 6.0 NH₂ and 6.0 NH per nm²", "what_changes": "the ligands", "about": "These values are gathered from the members' own records, and the series may have further members that aren't given here. A pair of members is compared in the methods that have both. The methods disagree on it if two put it in opposite orders, each by more than any stated margin, and it's otherwise too close to tell if one is within that margin. Signs are counted likewise. A percentage is null where the mean size is within the margin. Agreement between methods doesn't show that they're right.", "quantities": [{"quantity": "adsorption energy, in eV", "methods_and_checks": ["Plane-wave PAW DFT, with one adsorbate in a periodic slab's cell. A learned potential proposed the poses, r²SCAN+rVV10 relaxed the best, and the other functionals took its lowest structure, which they relaxed again on metals and left as it was elsewhere, so another form may be lower in them. Each value is for the lowest structure found in which the adsorbate stays whole, counted from the clean slab and the free adsorbate, and is negative for binding. A member that reacted in every start, or in effect in its lowest structure, is missing. Reactions weren't searched for and no barrier was calculated, so a member with no remark on a lower product may be only metastable too. Members can also differ in their cell, as each one's coverage shows, and unlike surfaces in their slab's thickness and in how fully they're ended."], "members": [{"member": "GaCl3", "note": "0.7 per nm²; Ga bonded to the surface's N at 1.97 Å, hydrogen-bonded; counted from the monomer, though its vapour can be largely dimers; its class is unchecked against measurements", "r²SCAN+rVV10": -2.1, "rev-vdW-DF2": -1.85, "RPBE-D3": -1.9, "HSE06-D3": -2.23, "ωB97M-V": -2.07}, {"member": "GaMe3", "note": "0.7 per nm²; Ga bonded to the surface's N at 2.14 Å; its class is unchecked against measurements", "r²SCAN+rVV10": -1.07, "rev-vdW-DF2": -0.89, "RPBE-D3": -0.97, "HSE06-D3": -1.14, "ωB97M-V": -1.06}, {"member": "GaEt3", "note": "0.7 per nm²; Ga bonded to the surface's N at 2.14 Å; its class is unchecked against measurements", "r²SCAN+rVV10": -1.21, "rev-vdW-DF2": -1.01, "RPBE-D3": -1.09, "HSE06-D3": -1.28, "ωB97M-V": -1.22}], "agreement": {"margin": 0.05, "all methods": {"on_each_member's_sign": {"agree": 3, "disagree": 0}, "on_each_pair's_order": {"agree": 3, "disagree": 0}}, "rev-vdW-DF2 against r²SCAN+rVV10": {"on_each_member's_sign": {"agree": 3, "disagree": 0}, "on_each_pair's_order": {"agree": 3, "disagree": 0}, "mean_difference": 0.21, "mean_absolute_difference_as_percent_of_the_mean_size": 14.4, "mean_absolute_difference_in_changes_between_members_as_percent_of_their_mean_size": 6.8}, "RPBE-D3 against r²SCAN+rVV10": {"on_each_member's_sign": {"agree": 3, "disagree": 0}, "on_each_pair's_order": {"agree": 3, "disagree": 0}, "mean_difference": 0.14, "mean_absolute_difference_as_percent_of_the_mean_size": 9.6, "mean_absolute_difference_in_changes_between_members_as_percent_of_their_mean_size": 9.7}, "HSE06-D3 against r²SCAN+rVV10": {"on_each_member's_sign": {"agree": 3, "disagree": 0}, "on_each_pair's_order": {"agree": 3, "disagree": 0}, "mean_difference": -0.09, "mean_absolute_difference_as_percent_of_the_mean_size": 6.2, "mean_absolute_difference_in_changes_between_members_as_percent_of_their_mean_size": 5.8}, "ωB97M-V against r²SCAN+rVV10": {"on_each_member's_sign": {"agree": 3, "disagree": 0}, "on_each_pair's_order": {"agree": 3, "disagree": 0}, "mean_difference": 0.01, "mean_absolute_difference_as_percent_of_the_mean_size": 1.1, "mean_absolute_difference_in_changes_between_members_as_percent_of_their_mean_size": 3.9}}}]}